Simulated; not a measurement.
{"formula": "Ba5Pd2Ga", "space_group": "I4/mcm", "property": "Bader charges", "method": {"name": "r²SCAN, with Bader's analysis of the density", "program": "our DFT code", "known_error": "In our tests on over 100 crystals, our DFT code's and VASP's mean charges of an element differed by 0.01 e in the median, and by about 0.3 e at most, in perchlorates, where our DFT code's match a calculation with all the electrons."}, "notes": ["A Bader charge is not an oxidation state: in a salt it's usually smaller, and in an alloy it also counts how the atoms share the space.", "Our own script averages the atoms' charges, and gives any maximum of the density on a bond between two like atoms of a non-metal or metalloid to those atoms.", "Electrons between the atoms, as in an electride, count as an atom's unless the density has a maximum there."], "caution": "The crystal's structure or ground state is in some doubt; see the notes after the results.", "structure": {"cell": {"a": 8.598, "c": 15.98}, "sites": [["Ba", "4c", 0, 0, 0], ["Ba", "16l", 0.174, 0.674, 0.1385], ["Pd", "8h", 0.384, 0.884, 0], ["Ga", "4a", 0, 0, 0.25]], "relaxed_in": "r²SCAN", "starting_structure": "a guess, made by putting other elements into another crystal's structure, and relaxing or resizing it with learned potentials"}, "values": {"mean_charges_e": {"Ba": 0.97, "Pd": -1.44, "Ga": -1.99}, "mean_basin_volumes_Å3": {"Ba": 34.2, "Pd": 35.6, "Ga": 53.1}}, "ground_state": {"method": "r²SCAN", "program": "our DFT code", "energy_above_hull_meV_per_atom": 21, "magnetic_order": "ferromagnetic", "kind_of_order_is_decided_in_this_method": false}, "notes_on_the_results": {"notes": ["The remaining notes are on the crystal's structure and ground state.", "The magnetic order is undecided, since a rougher run with opposed spins, which are slight within the atomic spheres, ended near or below parallel spins and wasn't followed up. DFT often gives a metal weak moments that the real one lacks, so this one's may not be real."]}, "run_times": {"this_property": ["Our DFT code, r²SCAN single point with Bader charges (16 atoms, 144 k-points, spin-polarised): 60 s on 16 vCPUs (Intel Xeon)."]}}